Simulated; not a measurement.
{"formula": "LaAl8", "space_group": "I4/mmm", "property": "Bader charges", "method": {"name": "r²SCAN, with Bader's analysis of the density", "program": "our DFT code", "known_error": "In our tests on over 100 crystals, our DFT code's and VASP's mean charges of an element differed by 0.01 e in the median, and by about 0.3 e at most, in perchlorates, where our DFT code's match a calculation with all the electrons."}, "notes": ["Sites are numbered by element in the order of the structure's list, and are given only where an element's atoms differ by 0.05 e or more.", "A Bader charge is not an oxidation state: in a salt it's usually smaller, and in an alloy it also counts how the atoms share the space.", "Our own script averages the atoms' charges, and gives any maximum of the density on a bond between two like atoms of a non-metal or metalloid to those atoms.", "Electrons between the atoms, as in an electride, count as an atom's unless the density has a maximum there."], "structure": {"cell": {"a": 8.903, "c": 4.285}, "sites": [["La", "2a", 0, 0, 0], ["Al", "8h", 0.3134, 0.3134, 0], ["Al", "8i", 0.3501, 0, 0]], "relaxed_in": "r²SCAN", "starting_structure": "a guess, made by putting other elements into a known structure and scaling its cell"}, "values": {"mean_charges_e": {"La": 0.96, "Al": -0.12}, "charges_of_unlike_sites_e": {"Al1": -0.09, "Al2": -0.15}, "mean_basin_volumes_Å3": {"La": 22.6, "Al": 18.4}}, "ground_state": {"method": "r²SCAN", "program": "our DFT code", "energy_above_hull_meV_per_atom": 154, "magnetic_order": "none"}, "run_times": {"this_property": ["Our DFT code, r²SCAN single point with Bader charges (9 atoms, 648 k-points): 11 s on 4 vCPUs (AMD EPYC)."]}}